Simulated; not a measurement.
{"formula": "Fr2Pb(NO3)2Cl2", "space_group": "I4_1/amd", "property": "Bader charges", "method": {"name": "r²SCAN, with Bader's analysis of the density", "program": "our DFT code", "known_error": "In our tests on over 100 crystals, our DFT code's and VASP's mean charges of an element differed by 0.01 e in the median, and by about 0.3 e at most, in perchlorates, where our DFT code's match a calculation with all the electrons."}, "notes": ["Sites are numbered by element in the order of the structure's list, and are given only where an element's atoms differ by 0.05 e or more.", "A Bader charge is not an oxidation state: in a salt it's usually smaller, and in an alloy it also counts how the atoms share the space.", "Our own script averages the atoms' charges, and gives any maximum of the density on a bond between two like atoms of a non-metal or metalloid to those atoms.", "The values leave out spin–orbit coupling.", "The remaining notes are on the crystal's structure and ground state.", "Nearly all the compounds of Fr from which the hull is built are copies of like elements' compounds, so a missing competing phase is likelier than usual.", "The gap in r²SCAN is typically 20 to 30% too narrow, by our tests.", "With spin–orbit coupling a gap in r²SCAN is usually too narrow, so it needn't be nearer the real one than the gap without."], "structure": {"origin_choice": 2, "cell": {"a": 5.772, "c": 33.132}, "sites": [["Fr", "8e", 0, 0.25, 0.302], ["Pb", "4a", 0, 0.75, 0.125], ["N", "8e", 0, 0.25, 0.7788], ["Cl", "8e", 0, 0.25, 0.1163], ["O", "8e", 0, 0.25, 0.0085], ["O", "16h", 0, 0.0618, 0.7982]], "relaxed_in": "r²SCAN", "starting_structure": "a guess, made by putting other elements into another crystal's structure, with its cell estimated from like compounds, by learned potentials and a fit to DFT's volumes"}, "values": {"mean_charges_e": {"Fr": 0.92, "Pb": 1.41, "N": 0.89, "Cl": -0.74, "O": -0.59}, "charges_of_unlike_sites_e": {"O1": -0.55, "O2": -0.61}, "mean_basin_volumes_Å3": {"Fr": 41.4, "Pb": 22.3, "N": 5.5, "Cl": 32.7, "O": 15.8}}, "ground_state": {"method": "r²SCAN", "program": "our DFT code", "energy_above_hull_meV_per_atom": 0, "magnetic_order": "none"}, "run_times": {"this_property": ["Our DFT code, r²SCAN single point with Bader charges (26 atoms, 100 k-points): 19 s on 16 vCPUs (Intel Xeon)."]}}